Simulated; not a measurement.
{"formula": "La2Si2O7", "space_group": "P1", "property": "orbital make-up of the electronic states", "method": {"name": "r²SCAN, with Löwdin's projections of the states", "program": "our DFT code", "known_error": "In our tests on 61 crystals, our DFT code and VASP agreed within 0.05 eV on a centre and 1 point on a share nine times in ten, but another choice of orbitals often changes a share by 10 to 60% of itself, and typically moves a centre by 0.1 eV, or by 0.3 for an early metal's d and 0.7 for a metal's p."}, "notes": ["Our DFT code projects the states on free atoms' orbitals, made orthogonal by Löwdin's method, and our own script averages over energy, so counts and shares are approximate.", "A shell's centre is the mean energy of the middle 80% of its filled states, over all its element's atoms, and its marks are the means around their 10% and 90% points. Its count includes its share of the bonds, so a formally empty shell has one too.", "What a shell has below the lowest energy that is counted, as in the 2s bands of N, O and F, is left out, so its count can be short.", "Energies are from the valence-band top, and states are counted down to −12 eV. A shell may have gaps between its marks, so its centre is a mean and needn't be a level. Weight in a distant band can pull a mark far out, and the centre too.", "The shares of the highest filled and the lowest empty state are means over any states that are degenerate with them. Those within 0.3 eV can differ, since a flatter band nearby can outweigh that state.", "The rest of the states lies in shells that aren't named, such as most elements' outer s, or in no orbital, as between the atoms. Most metals' empty p shells aren't projected on, so their neighbours' counts and shares take in part of that weight.", "The d shell of La is wide enough to take in part of the neighbours' states, so its weight in the filled states can be too high.", "The f shell of La is empty in the free atom, so its count is mixed in from other states, and its weight in the filled states depends much on the projection.", "r²SCAN puts the empty f levels of La too low, so their share of the lowest empty states can be too high.", "The remaining notes are on the crystal's structure and ground state.", "The gap in r²SCAN is typically 20 to 30% too narrow, by our tests."], "caution": "The crystal's structure or ground state is in some doubt; see the notes after the results.", "structure": {"cell": {"a": 6.768, "b": 6.952, "c": 6.988, "alpha": 63.68, "beta": 88.03, "gamma": 88.82}, "sites": [["La", "1a", 0, 0, 0], ["La", "1a", 0.0624, 0.5271, 0.481], ["La", "1a", 0.3081, 0.003, 0.4921], ["La", "1a", 0.5745, 0.4412, 0.8538], ["Si", "1a", 0.1111, 0.4818, 0.9661], ["Si", "1a", 0.4614, 0.8725, 0.0539], ["Si", "1a", 0.5766, 0.4371, 0.3561], ["Si", "1a", 0.8082, 0.0183, 0.497], ["O", "1a", 0.0267, 0.6077, 0.0987], ["O", "1a", 0.2397, 0.6227, 0.7421], ["O", "1a", 0.2565, 0.2794, 0.0967], ["O", "1a", 0.3138, 0.9631, 0.857], ["O", "1a", 0.3205, 0.8202, 0.2652], ["O", "1a", 0.3667, 0.3552, 0.4779], ["O", "1a", 0.5556, 0.6257, 0.107], ["O", "1a", 0.6385, 0.0407, 0.01], ["O", "1a", 0.6437, 0.8488, 0.6441], ["O", "1a", 0.6755, 0.2317, 0.3233], ["O", "1a", 0.7085, 0.5079, 0.4982], ["O", "1a", 0.9316, 0.3906, 0.874], ["O", "1a", 0.9541, 0.9165, 0.3747], ["O", "1a", 0.9636, 0.1155, 0.6073]], "relaxed_in": "r²SCAN", "starting_structure": "a guess, made by putting other elements into another crystal's structure, and relaxing or resizing it with learned potentials"}, "values": {"filled_shells": {"La 5d": {"electrons_per_atom": 1.1, "centre_eV": -2.68, "lower_mark_eV": -4.7, "upper_mark_eV": -0.9}, "La 4f": {"electrons_per_atom": 0.2, "centre_eV": -1.69, "lower_mark_eV": -4.1, "upper_mark_eV": -0.4}, "Si 3p": {"electrons_per_atom": 0.9, "centre_eV": -3.84, "lower_mark_eV": -5.7, "upper_mark_eV": -2.0}, "O 2p": {"electrons_per_atom": 5.0, "centre_eV": -2.21, "lower_mark_eV": -4.8, "upper_mark_eV": -0.5}}, "shares_within_0.3_eV_of_the_valence_band_top_percent": {"O 2p": 94, "La 5d": 2, "La 4f": 1, "Si 3p": 1, "the rest": 2}, "shares_within_0.3_eV_of_the_conduction_band_bottom_percent": {"La 4f": 84, "La 5d": 13, "O 2p": 2, "the rest": 1}, "shares_of_the_highest_filled_state_percent": {"O 2p": 93, "La 5d": 2, "La 4f": 1, "the rest": 3}, "shares_of_the_lowest_empty_state_percent": {"La 5d": 61, "La 4f": 30, "O 2p": 6, "the rest": 3}}, "ground_state": {"method": "r²SCAN", "program": "our DFT code", "energy_above_hull_meV_per_atom": 18, "magnetic_order": "none"}, "notes_on_the_results": {"notes": ["The remaining notes are on the crystal's structure and ground state.", "The crystal lies 18 meV per atom above another structure of this formula, in space group P4_1."]}, "run_times": {"this_property": ["Our DFT code, r²SCAN single point with density of states (22 atoms, 4×4×4 k-mesh, 648-point k-mesh for the density of states): 93 s on 16 vCPUs (AMD EPYC)."]}}